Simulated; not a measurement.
{"formula": "FrZnCmTe3", "space_group": "Cmcm", "property": "magnetic ordering temperature, exchange couplings and magnons", "method": {"name": "r²SCAN+rVV10 fit to collinear orders' energies, with a classical Monte Carlo", "program": "The DFT code and UppASD 6.0.2", "known_error": "Our tests had too few crystals with such spins to give its error."}, "notes": ["The couplings are from the energies of collinear orders, with the relaxed crystal held. 12 runs were made, in cells of up to 24 atoms. The k-meshes have 12 to 24 points.", "The Curie–Weiss temperature is much rougher than an ordering temperature, and can have the wrong sign where couplings compete.", "With the same couplings, quantum spins S would have mean-field and Curie–Weiss temperatures (S + 1)/S times as large as these classical ones.", "The remaining notes are on the crystal's structure and ground state.", "Nearly all the compounds of Cm and Fr from which the hull is built are copies of like elements' compounds, so a missing competing phase is likelier than usual.", "The gap in r²SCAN+rVV10 is typically 20 to 30% too narrow, by our tests.", "With spin–orbit coupling a gap in r²SCAN+rVV10 is usually too narrow, so it needn't be nearer the real one than the gap without.", "r²SCAN+rVV10 can choose the wrong magnetic order, or give one to a crystal that really has none."], "caution": "Some of these results are doubtful; see the notes after them.", "structure": {"cell": {"a": 4.439, "b": 17.046, "c": 11.816}, "sites": [["Fr", "4c", 0, 0.2579, 0.25], ["Zn", "4c", 0, 0.5408, 0.25], ["Cm", "4a", 0, 0, 0], ["Te", "4c", 0, 0.9443, 0.25], ["Te", "8f", 0, 0.3775, 0.5602]], "relaxed_in": "r²SCAN+rVV10", "starting_structure": "a guess, made by putting other elements into another crystal's structure, with its cell estimated from like compounds, by learned potentials and a fit to DFT's volumes"}, "values": {"neel_temperature_K": null}, "ground_state": {"method": "r²SCAN+rVV10", "program": "dft", "energy_above_hull_meV_per_atom": 0, "magnetic_order": "antiferromagnetic"}, "notes_on_the_results": {"notes": ["The fit is too poor for any of the figures below to be given as a value. Such a misfit comes from couplings of more than two spins, from orbitals that are filled differently in different orders, or from longer couplings than could be fitted.", "They are fitted to E = −Σ J e·e over pairs of unit vectors, so a positive J favours parallel spins. There are 4 couplings, out to 8.8 Å, which take in those of longer bonds. Of the couplings, 2 are too small to tell from none, and taken as none. The model lacks a coupling between spins two steps apart along a row of neighbours, at 8.9 Å, which no order in a merely doubled cell can show. The fit misses the energies by 0.41 meV per spin, where those energies span 6.6 meV per spin. The spins are Cm 7.0 μB, by the orders' net moments. Spin–orbit coupling is left out, and the functional describes the f moments of Cm badly, so what follows may be far from the truth.", "The chief couplings in meV, each with the first atom's number of such neighbours and how their spins lie: Cm–Cm −1.65 (2 at 4.44 Å, opposed), −1.47 (2 at 5.91 Å, opposed).", "All of one atom's couplings add up to: Cm +6.25 meV. In such a sum each counts as positive where it favours this order. In the model, parallel spins lie 6.2 meV per spin above this order, with the structure held.", "In the model this order is stable against every small turn, so no spiral, canting or other order lies lower.", "In a classical Monte Carlo (UppASD) it orders at 9.9 K, against 24 K in mean field. In one direction its order has next to no stiffness, since its layers or chains are hardly coupled or since couplings cancel, and a lone layer or chain of such spins never quite orders. So the Monte Carlo's figure is only an estimate: the temperature at which the order spreads across the finite sample that was simulated, or across one of its layers. Whether and where the real crystal orders would depend on its anisotropy and on quantum fluctuations, which are left out. The Curie–Weiss temperature is −24 K for these classical spins.", "Magnons, by UppASD's linear spin-wave theory without anisotropy: their band is 1.8 meV wide, and long waves travel at 1.1 km/s in the fastest direction. The long waves' speed in the slowest direction couldn't be settled.", "The remaining notes are on the crystal's structure and ground state.", "The ground state's band edges weren't searched for again with spin–orbit coupling, so its gap with that may be too wide."]}, "run_times": {"this_property": ["r²SCAN+rVV10 single point, 10 runs (24 atoms, spin-polarised): from 41 s (12 k-points) to 2.6 min (15 k-points) on 16 vCPUs, summing to 15 min.", "r²SCAN+rVV10 single point, 2 runs (12 atoms, 24 k-points, spin-polarised): 2.5 to 3.8 min each on 4 vCPUs (Intel Xeon).", "UppASD, classical Heisenberg Monte Carlo temperature scan with the model's ground state and spin waves (4 spins and 8 couplings per cell, supercells of some thousands of spins): 24 s on 16 vCPUs (Intel Xeon).", "Together these used 4.6 vCPU-hours."]}}